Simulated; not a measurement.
{"material": "I4/mmm ZrAl₃(001) on Pnma LaAsTe(001)", "family": "metals on semiconductors and insulators", "design": {"substrate": "LaAsTe", "film": "ZrAl3", "fit": 1}, "method": "One abrupt interface between two stoichiometric slabs in vacuum, at 0 K, with the film strained to the substrate. Indices are on the axes of each space group's standard setting. Each crystal was relaxed beforehand in r²SCAN+rVV10 in VASP. The learned potential PET-MAD ranked its faces and endings, and with D3 chose the arrangement, and but for magnetic metals and some other magnets set the film's thinning and inner displacements and each slab's far face, which DFT holds as they are. r²SCAN+rVV10 in our DFT code (PAW, 480 eV, dipole correction) relaxed up to 6 Å on each side of the interface, and the same atoms of each slab alone, for up to three pairs of endings. The values are those of the pair with the highest work of separation less the cost of its two cuts, which is the potential's less what the bare slabs gain in DFT. Band edges are those of the unstrained bulk crystals in HSE06, plus any spin–orbit shift, lined up by the atoms' potentials in each slab's middle, and followed to the interface along any field there. The spin–orbit shifts of LaAsTe are HSE06's own, on that build. They're how far the whole zone's edges move, against the mean potential, when the coupling is turned on.", "check_against_measurements": {"summary": "The barriers were compared with published measurements on 249 pairs, whatever face was measured and with a pair's two barriers related by its measured gap, and were 0.45 eV off for electrons and 0.53 for holes (root mean square), with the largest misses on wide gaps. Their differences between two substrates under one metal beat predicting none, though for electrons only narrowly without the gaps of over 5 eV, but those between two metals on one substrate didn't: they were 0.44 eV off against 0.38, though 70% of those measured at 0.2 eV or more had the right sign. The works were compared with those of 62 pairs, mostly from liquid drops on ceramics or glass and then raised by 28% (the median by which the solid metals' calculated surface energies exceed their liquids' measured surface tensions), and were 0.76 J/m² too high on average, most of all on nitrides, SiC and diamond, and their differences were worse than predicting none (1.04 against 0.54 J/m²). The dipole is unchecked. Where two metals' barriers were calculated to differ by 0.65 eV or more, the measured difference was typically a third of that, so a ranking of metals is the calculation's, and may not hold in real contacts. The 25 electron barriers that were calculated at 0.6 eV or less, with 1.5 eV or more for holes, were 0.5 eV too low on average. About a fifth of the library was added after this comparison: most of its magnets, ordered alloys and semimetals, every crystal of over 24 atoms, and those with Pr, Nd or a noble gas. Eleven electron barriers with those metals, seven of them Cr's, were then 0.77 eV off, or 0.43 without Cr on BN, which was 2.2 eV too low. Three more were stopped unfinished.", "properties": {"electron barrier": {"bar": "missed, with an error in a change of substrate of 0.63 eV, against a bar of 0.40 and 1.31 for predicting no change", "least_change_taken_as_resolved": "0.65 eV"}, "hole barrier": {"bar": "missed, with an error in a change of substrate of 0.80 eV, against a bar of 0.40 and 1.71 for predicting no change", "least_change_taken_as_resolved": "0.8 eV"}}, "failed": {"a barrier's change between two metals on one substrate": "an error of 0.44 eV, against a bar of 0.40 and 0.38 for predicting no change", "work of separation": "an error in a change of 1.04 J/m², against a bar of 0.45 and 0.54 for predicting no change"}}, "known_limit": "Against measurements of liquid metals on crystals with a gap, this method's works of separation did worse than predicting no change. They are those of ideal, clean faces, and can be many times the measured ones, above all on diamond, SiC and nitrides.", "warnings": ["Nothing tests how far the two crystals would react in time, or whether this interface could be grown. Other faces, endings or oxygen contents can give very different values."], "caution": "Some of these results are doubtful; see the notes after them.", "substrate": {"formula": "LaAsTe", "space_group": "Pnma", "lattice_lengths_A": [7.898, 4.183, 10.36], "face": "(001)", "cells_in_the_ending": 1, "outer_planes_before_relaxing": "LaTe, As at 1.2 Å, As at 2.0 Å", "on_the_relaxed_bare_face": "each element's outermost atom lies at a depth of 0.0 Å for Te, 0.5 Å for La and 1.2 Å for As", "hse06_gap_eV": 0.4, "r2scan_rvv10_gap_without_spin_orbit_coupling_eV": 0.27, "spin_orbit_coupling_included": true, "bare_ionisation_energy_eV": 4.12, "bare_electron_affinity_eV": 3.72}, "film": {"formula": "ZrAl3", "space_group": "I4/mmm", "lattice_lengths_A": [3.994, 3.994, 17.179], "face": "(001)", "cells_in_the_ending": 1, "outer_planes_before_relaxing": "ZrAl, Al₂ at 2.2 Å", "on_the_relaxed_bare_face": "each element's outermost atom lies at a depth of 0.0 Å for Al and 0.1 Å for Zr", "note": "The lattice lengths are the unstrained crystal's, and the bare levels the strained film's.", "bare_work_function_eV": 4.21}, "fit": "2 cells of ZrAl₃(001) on 1 of LaAsTe(001), with [010] along [010], in 33.0 Å² and 62 atoms; the film is strained by +4.7% and −1.1% in the plane and −0.8% along its normal", "values": {"electron_barrier_eV": 0.08, "hole_barrier_eV": 0.32, "work_of_separation_J_per_m2": 1.36, "shortest_distance_across_A": 3.03, "interface_dipole_eV": 0.41}, "standard_errors": {"work_of_separation_J_per_m2": 0.01, "electron_barrier_eV": 0.2, "hole_barrier_eV": 0.2, "interface_dipole_eV": 0.21, "shortest_distance_across_A": 0.17}, "definitions": {"electron_barrier_eV": "The substrate's conduction edge less the Fermi level.", "hole_barrier_eV": "The Fermi level less the substrate's valence edge.", "work_of_separation_J_per_m2": "The energy to part the interface into two relaxed slabs, with the film still strained.", "shortest_distance_across_A": "The shortest distance between an atom of the substrate and one of the film.", "interface_dipole_eV": "How far joining raises the film's levels against the substrate's, from where a common vacuum level puts them.", "standard_errors": "Rough allowances for tied endings, a field in a slab, charge in r²SCAN's bands or a semimetal's gap on the k-mesh. They aren't statistical, and leave out the method's own error."}, "search": ["the learned potential PET-MAD, with D3's dispersion, relaxed 32 placings of 2 pairs of endings, and has a work of separation of 1.33 J/m² for this one", "LaAsTe ends, before relaxing and in one cell of its face, in LaTe, As at 1.2 Å, As at 2.0 Å", "ZrAl₃ ends, before relaxing and in one cell of its face, in ZrAl, Al₂ at 2.2 Å"], "other_endings": ["in the same DFT with ZrAl₃ ending in Al₂, ZrAl at 2.2 Å, which ranks 0.03 J/m² behind: electron barrier 0.00 eV, hole barrier 0.40 eV, dipole +0.55 eV and work of separation 1.35 J/m², with a bare work function of 4.28 eV for ZrAl₃ and Al–Te nearest across (its joined cell's furthest atom, of Al, moved 0.28 Å; less sure, for charge in r²SCAN's own bands)", "another pair of endings ties with the first, in this ranking or in the potential's alone, so its values could have come first"], "bonding": "shortest distance across 3.03 Å (Zr–Te, the film's atom first); contacts within 1.17 times their covalent radii and 0.7 Å of both atoms' shortest: Zr–Te 6.1 per nm² at 3.03–3.13 Å, Al–La 3.0 per nm² at 3.17 Å, Zr–La 6.1 per nm² at 3.69–3.70 Å", "structure": {"cell_A": [[4.183, 0.0, 0.0], [0.0, 7.898, 0.0], [0.0, 0.0, 56.0]], "symbols": "La Te As As Te La La Te As As Te La La Te As As Te La La Te As As Te La La Te As As Te La Al Al Al Zr Al Al Zr Al Al Al Al Zr Al Al Zr Al Al Al Al Zr Al Al Zr Al Al Al Al Zr Al Al Zr Al", "substrate_atoms": 30, "positions_from_the_learned_potential_A": [[3.15, 5.45, 7.9], [1.05, 3.26, 7.31], [3.14, 0.6, 8.53], [1.05, 7.23, 9.44], [3.14, 4.53, 10.84], [1.05, 2.13, 10.59], [1.05, 6.13, 12.66], [3.14, 0.73, 12.71], [1.05, 3.25, 13.87], [3.14, 4.65, 14.67], [1.05, 7.17, 15.83], [3.14, 1.76, 15.88], [3.14, 5.71, 17.84], [1.05, 3.22, 17.89], [3.14, 0.7, 19.05], [1.05, 7.2, 19.85], [3.14, 4.68, 21.01], [1.05, 2.18, 21.06], [1.05, 6.13, 23.02], [3.14, 0.73, 23.07], [1.05, 3.25, 24.23], [3.14, 4.65, 25.03], [1.05, 7.17, 26.19], [3.14, 1.76, 26.24], [3.14, 5.73, 28.2], [1.05, 3.31, 28.17], [3.14, 0.6, 29.41], [1.04, 7.21, 30.3], [3.14, 4.72, 31.68], [1.05, 2.16, 31.15], [1.05, 2.98, 48.69], [3.14, 4.96, 48.67], [3.13, 6.93, 46.61], [1.04, 4.96, 46.51], [3.14, 4.96, 44.49], [1.04, 2.98, 44.5], [1.05, 4.96, 42.5], [3.14, 2.98, 42.37], [3.14, 4.96, 40.26], [1.05, 2.98, 40.24], [1.05, 4.96, 38.19], [3.14, 2.99, 38.01], [1.05, 6.93, 35.98], [3.14, 4.99, 35.97], [3.14, 6.94, 33.88], [1.05, 4.94, 33.97], [1.05, 6.93, 48.69], [3.14, 1.01, 48.67], [3.13, 2.99, 46.61], [1.04, 1.01, 46.51], [3.14, 1.01, 44.49], [1.04, 6.93, 44.5], [1.05, 1.01, 42.5], [3.14, 6.93, 42.37], [3.14, 1.01, 40.26], [1.05, 6.93, 40.24], [1.05, 1.0, 38.19], [3.14, 6.92, 38.02], [1.05, 2.98, 36.05], [3.14, 0.97, 36.03], [3.14, 2.96, 34.08], [1.05, 1.01, 34.1]], "relaxed_positions_A": [[3.15, 5.45, 7.9], [1.05, 3.26, 7.31], [3.14, 0.6, 8.53], [1.05, 7.23, 9.44], [3.14, 4.53, 10.84], [1.05, 2.13, 10.59], [1.05, 6.13, 12.66], [3.14, 0.73, 12.71], [1.05, 3.25, 13.87], [3.14, 4.65, 14.67], [1.05, 7.17, 15.83], [3.14, 1.76, 15.88], [3.14, 5.71, 17.84], [1.05, 3.22, 17.89], [3.14, 0.7, 19.05], [1.05, 7.2, 19.85], [3.14, 4.68, 21.01], [1.05, 2.18, 21.06], [1.05, 6.13, 23.02], [3.14, 0.73, 23.07], [1.05, 3.25, 24.23], [3.14, 4.65, 25.03], [1.05, 7.17, 26.19], [3.14, 1.76, 26.24], [3.14, 5.74, 28.2], [1.05, 3.33, 28.17], [3.14, 0.66, 29.34], [1.05, 7.26, 30.22], [3.14, 4.74, 31.72], [1.05, 2.19, 31.18], [1.05, 2.94, 48.79], [3.14, 4.92, 48.77], [3.14, 6.89, 46.71], [1.05, 4.92, 46.61], [3.14, 4.92, 44.59], [1.05, 2.94, 44.6], [1.05, 4.92, 42.6], [3.14, 2.94, 42.47], [3.14, 4.92, 40.36], [1.05, 2.94, 40.34], [1.05, 4.92, 38.22], [3.14, 2.94, 38.1], [1.05, 6.89, 36.05], [3.14, 4.93, 36.06], [3.14, 6.89, 33.99], [1.05, 4.92, 34.04], [1.05, 6.89, 48.79], [3.14, 0.97, 48.77], [3.14, 2.95, 46.71], [1.05, 0.97, 46.61], [3.14, 0.97, 44.59], [1.05, 6.89, 44.6], [1.05, 0.97, 42.6], [3.14, 6.89, 42.47], [3.14, 0.97, 40.36], [1.05, 6.89, 40.34], [1.05, 0.96, 38.21], [3.14, 6.88, 38.1], [1.05, 2.93, 36.1], [3.14, 0.94, 36.1], [3.14, 2.92, 34.13], [1.05, 0.95, 34.1]], "largest_force_eV_per_A": 0.013}, "notes_on_the_results": {"warnings": ["The Fermi level has reached r²SCAN's own conduction band, whose carriers hold it back, so the barriers are less sure. The edges are read just behind the relaxed atoms.", "The comparison with measurements had no search of the whole zone, and took every spin–orbit shift from r²SCAN, so it doesn't test how the edges of LaAsTe are found here."]}, "run_times": ["structure search with the learned potential PET-MAD and D3 (62 atoms): 80 s on 16 vCPUs (Intel Xeon).", "r²SCAN+rVV10 potentials and edges of a bulk crystal in our DFT code (12 atoms): 10 s on 16 vCPUs (Intel Xeon).", "HSE06 band edges of a bulk crystal in our DFT code (12 atoms): 24 s on 16 vCPUs (AMD EPYC).", "r²SCAN+rVV10 relaxation of a slab in our DFT code, 5 runs (30 to 62 atoms): 42 to 171 s each on 16 vCPUs (AMD EPYC, Intel Xeon).", "r²SCAN+rVV10 single point of a slab in our DFT code, 5 runs (30 to 62 atoms): 13 to 150 s each on 16 vCPUs (AMD EPYC).", "HSE06 band edges of LaAsTe, at listed points and over the zone, in our DFT code (12 atoms): 36 s on 16 vCPUs (AMD EPYC).", "HSE06 band edges of LaAsTe over the zone, without and with spin–orbit coupling, each started from r²SCAN, in our DFT code (12 atoms): 912 s on 16 vCPUs (Intel Xeon)."]}